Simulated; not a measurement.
{"subject": "Segregation of O to the Σ9 (114)[1-10] symmetric tilt boundary of W (bcc)", "series": ["Guests at the Σ9 (114)[1-10] symmetric tilt boundary of W (bcc), in which the guest changes", "O at the grain boundaries of W (bcc), in which the boundary changes", "O at the Σ9 (114)[1-10] symmetric tilt boundary of bcc metals, in which the host changes"], "method": "Plane-wave PAW r²SCAN, at a cutoff of 540 eV, with no spin–orbit coupling, zero-point energy or entropy. The periodic cell has 136 sites and one guest for every 0.85 nm² of the boundary, 9.0 Å from its images. Its size is fixed, and its second boundary, whose atoms are held, is 13.0 Å away. The learned potential PET-MAD proposed forms at the boundary from 68 starts. r²SCAN relaxed 7 of those forms, mostly the likeliest to be lowest. The perfect crystal, in a cell of 128 sites, was searched likewise. The starts had the guest both on sites and in holes, and an atom that it replaces goes to the perfect crystal. A guest beside a vacancy wasn't tried, and a large one may lie lower there. Relaxations ran to 0.015 eV/Å, looser than the program's default, on 4 k-points with a Gaussian smearing of 0.25 eV. Each energy is a single point on 24 k-points, at a smearing of 0.15 eV, with a search for lower electronic states, extrapolated to no smearing. In those the program solves a few k-points and interpolates to the rest, which isn't its default, and the search's trials take a coarser mesh. The other cells' meshes are about as dense. The other methods are such single points on r²SCAN's lowest structures, scaled to their own volume of W: PBEsol (510 eV, lengths × 0.9952) and RPBE (510 eV, lengths × 1.0091). Neighbours are an element's atoms up to 1.25 times as far as its nearest. A segregation energy is a form's energy less that of the guest's lowest form in the perfect crystal, so a negative one means that the boundary binds it. Whether the guest would dissolve or precipitate isn't tested.", "known_errors": "In our tests on 14 cases in metals, twice the area moved the lowest segregation energy by 0.04 eV on average (6% of the mean size, and at most 0.20 eV), and the change in the work of separation by 0.05 eV on average (5% of the mean size, and at most 0.39 eV). Harder searches on other potentials found a form over 0.05 eV lower, in the bulk or at the boundary, in none of 40 random cases, and on the faces in 1 of 40.", "lab_check": "This sort missed its lab check, of segregation energies in metals. Differences between guests' enthalpies in one metal were off by 0.43 eV, or 139% of their measured size. The median of three of our higher-energy boundaries stood for a polycrystal. Ours is the lowest site's energy at 0 K, while a measurement is made hot, and averages over many sites.", "clean_boundary": {"method": "r²SCAN", "crystal": "bcc", "sigma": 9, "disorientation_deg": 38.94, "energy_J_m2": 2.654, "excess_volume_A": 0.35, "work_of_separation_J_m2": 5.47, "roomiest_hole_radius_A": 2.22, "roomiest_hole_radius_in_the_bulk_A": 1.77, "repeat_in_coincidence_cells": 1, "found_by": "A search of 4,197 trials on interatomic potentials, ranked by the learned PET-MAD, varied the grains' slide, the boundary's number of atoms and its repeat, at the crystal's composition. r²SCAN relaxed the lowest candidates, and this is the lowest of those that ended soundly, or the simplest that ties with it."}, "in_the_perfect_crystal": [{"form": "interstitial", "r²SCAN": {"nearest_site_of_the_clean_cell_A": 1.76, "guest_to_neighbours_A": {"W": [1.95, 1.95, 1.96, 1.96]}, "guest_Voronoi_volume_A3": 10.2, "largest_move_of_the_host_A": 0.19, "guest_Bader_charge_e": -1.31}}, {"form": "in place of W", "r²SCAN": {"site_without_the_guest": {"neighbours": "14 W at a mean 2.92 Å", "Voronoi_volume_A3": 15.9}, "guest_off_that_site_A": 1.28, "guest_to_neighbours_A": {"W": [2.05, 2.21, 2.21, 2.21, 2.21]}, "guest_Voronoi_volume_A3": 13.7, "largest_move_of_the_host_A": 0.16, "guest_Bader_charge_e": -1.23, "above_the_lowest_eV": 0.28}}], "at_the_boundary": [{"form": "interstitial, 1.0 Å from the plane", "such_places_per_nm2": 9.39, "r²SCAN": {"nearest_site_of_the_clean_cell_A": 1.8, "guest_to_neighbours_A": {"W": [2.07, 2.09, 2.1, 2.17, 2.2]}, "guest_Voronoi_volume_A3": 12.2, "largest_move_of_the_host_A": 0.32, "guest_Bader_charge_e": -1.28, "segregation_energy_eV": -3.14}}, {"form": "interstitial, 1.1 Å from the plane", "such_places_per_nm2": 9.39, "r²SCAN": {"nearest_site_of_the_clean_cell_A": 1.42, "guest_to_neighbours_A": {"W": [2.08, 2.09, 2.1, 2.16, 2.19]}, "guest_Voronoi_volume_A3": 12.1, "largest_move_of_the_host_A": 0.86, "guest_Bader_charge_e": -1.28, "segregation_energy_eV": -3.09}}, {"form": "interstitial, on the plane", "such_places_per_nm2": 9.39, "r²SCAN": {"nearest_site_of_the_clean_cell_A": 1.79, "guest_to_neighbours_A": {"W": [2.08, 2.13, 2.2, 2.26, 2.56]}, "guest_Voronoi_volume_A3": 12.6, "largest_move_of_the_host_A": 0.62, "guest_Bader_charge_e": -1.26, "segregation_energy_eV": -2.88}}, {"form": "interstitial, on the plane", "such_places_per_nm2": 9.39, "r²SCAN": {"nearest_site_of_the_clean_cell_A": 1.65, "guest_to_neighbours_A": {"W": [2.06, 2.07, 2.08, 2.09]}, "guest_Voronoi_volume_A3": 12.3, "largest_move_of_the_host_A": 0.63, "guest_Bader_charge_e": -1.24, "segregation_energy_eV": -2.72}}, {"form": "interstitial, 0.8 Å from the plane", "such_places_per_nm2": 9.39, "r²SCAN": {"nearest_site_of_the_clean_cell_A": 1.7, "guest_to_neighbours_A": {"W": [1.97, 1.99, 2.01, 2.15]}, "guest_Voronoi_volume_A3": 12.5, "largest_move_of_the_host_A": 0.31, "guest_Bader_charge_e": -1.25, "segregation_energy_eV": -2.43}}, {"form": "interstitial, 0.9 Å from the plane", "such_places_per_nm2": 9.39, "r²SCAN": {"nearest_site_of_the_clean_cell_A": 1.37, "guest_to_neighbours_A": {"W": [1.97, 1.97, 2.02, 2.1]}, "guest_Voronoi_volume_A3": 12.4, "largest_move_of_the_host_A": 0.88, "guest_Bader_charge_e": -1.25, "segregation_energy_eV": -2.4}}], "lowest_form": {"segregation_energy_eV": {"r²SCAN": -3.14, "PBEsol": -2.97, "RPBE": -2.84}, "agreement": "The methods agree on the sign. In r²SCAN, PBEsol and RPBE the boundary binds the guest. They span 0.30 eV, or 10% of the largest."}, "cohesion": {"method": "The cell is parted at the weakest cut that was found for the clean boundary (others may be as weak) by 13 Å of vacuum, with a dipole correction, and relaxed. The change in the work of separation is the guest's energy on the faces less that in its lowest form at the boundary (Rice and Wang's measure), so a positive one strengthens it and a negative one embrittles it. This is ideal brittle parting, with no plasticity, and it matters only as far as the guest gathers there. r²SCAN relaxed 3 of the potential's forms on the faces.", "lab_check": "This sort passed its lab check, of the sign of a guest's effect on cohesion in metals. Most of those measurements are loose, and the size of the change is unchecked.", "with_the_guest_in_its_lowest_form_on_or_just_under_either_face": {"form": "added, 1.1 Å beyond the outermost plane of a face", "r²SCAN": {"guest_to_neighbours_A": {"W": [1.9, 1.98]}, "largest_move_of_the_host_A": 0.17, "guest_Bader_charge_e": -1.1, "change_in_work_function_eV": 0.15, "segregation_energy_eV": -5.18}, "change_in_work_of_separation_eV_per_guest": {"r²SCAN": -2.04, "PBEsol": -1.98, "RPBE": -2.31}, "at_this_coverage": {"r²SCAN": {"J_m2": -0.38, "percent_of_the_clean_work": -7.0}}, "agreement": "The methods agree on the sign. In r²SCAN, PBEsol and RPBE it lowers the work of separation of the boundary. They span 0.33 eV, or 14% of the largest."}, "with_the_guest_left_where_that_cut_finds_it": "the same form"}, "structure": {"about": "The lowest form at the boundary, relaxed in r²SCAN, in Å, from the guest outwards. The boundary is normal to z.", "cell": [[8.963, 0.0, 0.0], [0.0, 9.507, 0.0], [0.0, 0.0, 26.092]], "atoms": "O 0.00 0.00 0.00; W 1.48 -1.41 -0.34; W -0.89 -0.70 -1.75; W -0.92 0.93 1.64; W 1.37 1.34 -1.03; W -0.85 -1.75 1.03; W 1.41 -1.30 2.49; W -0.88 1.95 -2.51; W -3.14 -1.23 -0.33; W 1.39 2.94 1.06; W 1.38 -0.18 -3.24; W -3.11 1.36 -1.04; W -0.87 3.50 -0.31; W -0.86 -3.41 -1.02; W 1.39 1.33 3.14; W 3.61 0.82 1.36; W 1.38 -2.85 -2.50; W -0.85 -0.73 3.88; W 3.62 -0.71 -1.72; W -3.09 -1.28 2.45; W 3.65 -1.85 1.06; W -0.86 3.50 2.47; W 1.37 -3.91 1.42; W -3.12 2.93 1.05; W -3.10 -0.17 -3.25; W 1.38 4.04 -1.70; W -3.13 1.34 3.16; W -0.86 -3.41 3.10; W -0.86 -2.30 -3.99; W 3.61 1.92 -2.47; W -0.86 0.34 -4.72; W -3.09 -2.84 -2.48; W 1.38 2.46 -3.98; W 3.62 3.51 -0.32; W -0.86 1.89 4.65; W 3.65 -3.43 -1.05; W -3.05 -3.90 1.37; W 3.63 -0.74 3.88; W -3.10 4.05 -1.71; W 1.38 -0.22 5.39; W 3.62 3.48 2.45; W 1.38 -2.87 4.62; W -3.11 2.47 -3.99; W -0.86 4.59 -3.24; W 1.38 4.02 3.88; W 3.63 -2.30 -3.99; W 3.63 -3.44 3.14; W 1.38 -1.77 -5.47; W 3.62 0.35 -4.72; W 3.62 1.89 4.62; W -3.10 -0.22 5.38; W -3.09 -2.87 4.61; W -0.86 2.99 -5.47; W -3.10 4.02 3.87; W 1.38 0.88 -6.21; W -3.10 -1.76 -5.47; W -0.86 -2.34 6.10; W 1.38 -4.42 -4.72; W 3.62 4.58 -3.24; W 1.39 2.41 6.11; W -0.86 0.30 6.86; W -3.10 0.88 -6.22; W -0.86 4.54 5.38; W -0.86 -1.24 -6.97; W -3.10 -4.41 -4.72; W 3.62 2.99 -5.46; W -3.10 2.41 6.11; W -0.86 -3.88 -6.22; W 3.63 -2.34 6.11; W 3.62 0.29 6.86; W -0.86 1.39 -7.69; W 3.62 4.54 5.38; W 1.38 3.52 -6.96; W 1.38 -1.82 7.61; W 3.62 -1.24 -6.97; W 3.62 -3.88 -6.22; W -0.86 2.94 7.62; W 1.38 -4.46 6.85; W -3.10 3.52 -6.97; W -3.10 -1.82 7.61; W 1.38 -3.36 -7.69; W 1.38 0.83 8.36; W 1.38 -0.70 -8.45; W 3.62 1.40 -7.69; W -3.10 -4.46 6.85; W 3.62 2.94 7.61; W -3.10 -3.36 -7.69; W -3.10 0.82 8.36; W -3.10 -0.69 -8.45; W -0.86 -1.30 9.09; W -0.86 -3.93 8.36; W -0.86 4.06 -8.45; W 1.38 1.93 -9.19; W -0.86 -2.83 -9.19; W 1.38 3.45 9.09; W 3.62 -1.30 9.09; W -3.10 1.93 -9.19; W 3.62 -3.93 8.35; W -0.86 1.33 9.83; W -0.86 -0.13 -9.94; W 3.62 4.06 -8.45; W -3.10 3.45 9.09; W 3.62 -2.83 -9.19; W 1.38 -3.42 9.83; W 3.62 1.33 9.83; W 3.62 -0.13 -9.94; W 1.38 -0.76 10.59; W -3.10 -3.42 9.83; W -0.86 2.47 -10.60; W 1.38 -2.28 -10.60; W 1.38 4.62 -9.94; W -3.10 -0.76 10.60; W -3.10 -2.28 -10.60; W -0.86 3.99 10.60; W -3.10 4.62 -9.94; W 3.62 2.47 -10.60; W 1.38 1.85 11.35; W -0.86 -2.90 11.36; W 1.38 0.34 -11.70; W 3.62 3.99 10.60; W -3.10 1.85 11.35; W -0.86 -0.19 12.03; W -3.10 0.34 -11.70; W -0.86 -1.75 -12.00; W 3.62 -2.90 11.35; W 1.38 3.00 -12.00; W -0.86 -4.42 -11.70; W 3.62 -0.19 12.03; W 3.62 -1.75 -12.00; W -3.10 3.00 -12.00; W 1.38 4.56 12.03; W -0.86 2.38 12.74; W 3.62 -4.42 -11.70; W 1.38 -2.37 12.74; W -3.10 4.56 12.03; W -3.10 -2.37 12.74; W 3.62 2.38 12.74"}, "run_times": ["relaxations with the learned potential PET-MAD, which propose the guest's sites, 3 runs (128 to 136 atoms): 50 to 148 s each on 16 vCPUs (AMD EPYC, Intel Xeon).", "r²SCAN relaxation, 18 runs (128 to 137 atoms): 142 to 842 s each on 8 vCPUs (AMD EPYC).", "r²SCAN single point, with a search for lower electronic states, in the DFT code (128 atoms): 325 s on 16 vCPUs (AMD EPYC).", "r²SCAN single point, with a search for lower electronic states, in the DFT code, 9 runs (128 to 137 atoms): 34 to 103 s each on one H200.", "PBEsol stresses of the perfect crystal, for its lattice, in the DFT code (1 atoms): 4 s on 16 vCPUs (AMD EPYC).", "PBEsol single point, with a search for lower electronic states, in the DFT code, 6 runs (128 to 137 atoms): 16 to 50 s each on one H200.", "RPBE stresses of the perfect crystal, for its lattice, in the DFT code (1 atoms): 5 s on 16 vCPUs (AMD EPYC).", "RPBE single point, with a search for lower electronic states, in the DFT code, 6 runs (128 to 137 atoms): 18 to 47 s each on one H200.", "r²SCAN single point, with a search for lower electronic states, in the DFT code (137 atoms): 57 s on one H100.", "r²SCAN relaxation (136 atoms): 20 s on one H100.", "r²SCAN relaxation, 3 runs (137 atoms): 24 to 27 s each on one H200.", "r²SCAN relaxation (136 atoms): 407 s on 16 vCPUs (AMD EPYC).", "r²SCAN single point, with a search for lower electronic states, in the DFT code, in which at least one calculation stopped for want of memory, 2 runs (137 atoms): 1,644 to 2,114 s each on 16 vCPUs (AMD EPYC).", "r²SCAN single point, with a search for lower electronic states, in the DFT code, 2 runs (137 atoms): 992 to 1,154 s each on 32 vCPUs (AMD EPYC)."]}